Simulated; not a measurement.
{"material": "P4/mmm NbIr(101) on R-3 CaMgC₂O₆(10-11)", "family": "metals on semiconductors and insulators", "design": {"substrate": "CaMgC2O6", "film": "NbIr", "fit": 1}, "method": "One abrupt interface between two stoichiometric slabs in vacuum, at 0 K, with the film strained to the substrate. Indices are on the axes of each space group's standard setting. Each crystal was relaxed beforehand in r²SCAN+rVV10 in VASP. The learned potential PET-MAD ranked its faces and endings, and with D3 chose the arrangement, and but for magnetic metals and some other magnets set the film's thinning and inner displacements and each slab's far face, which DFT holds as they are. r²SCAN+rVV10 in our DFT code (PAW, 480 eV, dipole correction) relaxed up to 6 Å on each side of the interface, and the same atoms of each slab alone, for up to three pairs of endings. The values are those of the pair with the highest work of separation less the cost of its two cuts, which is the potential's less what the bare slabs gain in DFT. Band edges are those of the unstrained bulk crystals in HSE06, plus any spin–orbit shift from r²SCAN in VASP, lined up by the atoms' potentials in each slab's middle, and followed to the interface along any field there.", "check_against_measurements": {"summary": "The barriers were compared with published measurements on 249 pairs, whatever face was measured and with a pair's two barriers related by its measured gap, and were 0.45 eV off for electrons and 0.53 for holes (root mean square), with the largest misses on wide gaps. Their differences between two substrates under one metal beat predicting none, though for electrons only narrowly without the gaps of over 5 eV, but those between two metals on one substrate didn't: they were 0.44 eV off against 0.38, though 70% of those measured at 0.2 eV or more had the right sign. The works were compared with those of 62 pairs, mostly from liquid drops on ceramics or glass and then raised by 28% (the median by which the solid metals' calculated surface energies exceed their liquids' measured surface tensions), and were 0.76 J/m² too high on average, most of all on nitrides, SiC and diamond, and their differences were worse than predicting none (1.04 against 0.54 J/m²). The dipole is unchecked. Where two metals' barriers were calculated to differ by 0.65 eV or more, the measured difference was typically a third of that, so a ranking of metals is the calculation's, and may not hold in real contacts. The 25 electron barriers that were calculated at 0.6 eV or less, with 1.5 eV or more for holes, were 0.5 eV too low on average. About a fifth of the library was added after this comparison: most of its magnets, ordered alloys and semimetals, every crystal of over 24 atoms, and those with Pr, Nd or a noble gas. Eleven electron barriers with those metals, seven of them Cr's, were then 0.77 eV off, or 0.43 without Cr on BN, which was 2.2 eV too low. Three more were stopped unfinished.", "properties": {"electron barrier": {"bar": "missed, with an error in a change of substrate of 0.63 eV, against a bar of 0.40 and 1.31 for predicting no change", "least_change_taken_as_resolved": "0.65 eV"}, "hole barrier": {"bar": "missed, with an error in a change of substrate of 0.80 eV, against a bar of 0.40 and 1.71 for predicting no change", "least_change_taken_as_resolved": "0.8 eV"}}, "failed": {"a barrier's change between two metals on one substrate": "an error of 0.44 eV, against a bar of 0.40 and 0.38 for predicting no change", "work of separation": "an error in a change of 1.04 J/m², against a bar of 0.45 and 0.54 for predicting no change"}}, "known_limit": "Against measurements of liquid metals on crystals with a gap, this method's works of separation did worse than predicting no change. They are those of ideal, clean faces, and can be many times the measured ones, above all on diamond, SiC and nitrides. Our DFT code often warns that a k-mesh, which is shifted off Γ, lacks the crystal's symmetry. For 107 bulk crystals with that warning, the HSE06 gaps were within 0.1 eV of VASP's. Its effect on the slabs is untested.", "warnings": ["Nothing tests how far the two crystals would react in time, or whether this interface could be grown. Other faces, endings or oxygen contents can give very different values."], "caution": "Some of these results are doubtful; see the notes after them.", "substrate": {"formula": "CaMgC2O6", "space_group": "R-3", "lattice_lengths_A": [4.799, 4.799, 15.788], "face": "(10-11)", "cells_in_the_ending": 2, "outer_planes_before_relaxing": "CaO₂, C₂O₂ at 1.2 Å, Mg₂O₄ at 2.2 Å", "on_the_relaxed_bare_face": "each element's outermost atom lies at a depth of 0.0 Å for O, 0.3 Å for Ca, 0.9 Å for C and 2.0 Å for Mg", "hse06_gap_eV": 7.2, "r2scan_rvv10_gap_without_spin_orbit_coupling_eV": 5.84, "spin_orbit_coupling_included": false, "bare_ionisation_energy_eV": 7.43, "bare_electron_affinity_eV": 0.23}, "film": {"formula": "NbIr", "space_group": "P4/mmm", "lattice_lengths_A": [2.853, 2.853, 3.857], "face": "(101)", "cells_in_the_ending": 1, "outer_planes_before_relaxing": "NbIr, NbIr at 2.3 Å", "on_the_relaxed_bare_face": "each element's outermost atom lies at a depth of 0.0 Å for Nb and 0.2 Å for Ir", "note": "The lattice lengths are the unstrained crystal's, and the bare levels the strained film's.", "bare_work_function_eV": 4.4}, "fit": "4 cells of NbIr(101) on 2 of CaMgC₂O₆(10-11), with [10-1] along [1-210], in 52.2 Å² and 148 atoms; the film is strained by +0.0% and −4.6% in the plane and +1.9% along its normal", "values": {"electron_barrier_eV": 2.6, "hole_barrier_eV": 4.6, "work_of_separation_J_per_m2": 0.83, "shortest_distance_across_A": 2.3, "interface_dipole_eV": 1.57}, "standard_errors": {}, "definitions": {"electron_barrier_eV": "The substrate's conduction edge less the Fermi level.", "hole_barrier_eV": "The Fermi level less the substrate's valence edge.", "work_of_separation_J_per_m2": "The energy to part the interface into two relaxed slabs, with the film still strained.", "shortest_distance_across_A": "The shortest distance between an atom of the substrate and one of the film.", "interface_dipole_eV": "How far joining raises the film's levels against the substrate's, from where a common vacuum level puts them."}, "search": ["the learned potential PET-MAD, with D3's dispersion, relaxed 32 placings, and has a work of separation of 0.84 J/m² for this one", "CaMgC₂O₆(10-11) is made neutral by a partly filled outer plane, and ends, before relaxing and in 2 cells of its face, in CaO₂, C₂O₂ at 1.2 Å, Mg₂O₄ at 2.2 Å", "NbIr ends, before relaxing and in one cell of its face, in NbIr, NbIr at 2.3 Å", "NbIr's (101) is (111) on the fcc-like axes that are often used for it"], "other_endings": [], "bonding": "shortest distance across 2.30 Å (Nb–O, the film's atom first); contacts within 1.17 times their covalent radii and 0.7 Å of both atoms' shortest: Nb–O 3.8 per nm² at 2.30–2.36 Å, Ir–Ca 3.8 per nm² at 2.85–3.28 Å", "structure": {"cell_A": [[4.799, 0.0, 0.0], [0.0, 10.884, 0.0], [0.0, 0.0, 48.0]], "symbols": "O O Ca C C O O O O Mg Mg O O O O C C O O Ca Ca O O C C O O O O Mg Mg O O O O C C O O Ca Ca O O C C O O O O Mg Mg O O O O C C O O Ca Ca O O C C O O O O Mg Mg O O O O C C O O Ca Ca O O C C O O O O Mg Mg O O O O C C Ca O O Nb Ir Nb Ir Nb Ir Nb Ir Nb Ir Nb Ir Nb Ir Nb Ir Nb Ir Nb Ir Nb Ir Nb Ir Nb Ir Nb Ir Nb Ir Nb Ir Nb Ir Nb Ir Nb Ir Nb Ir Nb Ir Nb Ir Nb Ir Nb Ir", "substrate_atoms": 100, "positions_from_the_learned_potential_A": [[1.51, 3.62, 7.29], [4.6, 6.49, 6.91], [2.39, 5.7, 7.23], [2.29, 2.82, 7.97], [0.13, 7.3, 7.84], [3.52, 2.69, 7.7], [1.38, 7.64, 7.92], [1.74, 2.25, 8.99], [4.09, 7.71, 8.72], [0.09, 3.42, 8.94], [2.43, 8.93, 9.08], [3.45, 4.98, 9.15], [0.89, 10.18, 9.04], [1.3, 5.1, 9.7], [3.6, 10.37, 9.79], [2.53, 5.1, 10.05], [0.08, 10.41, 9.98], [4.25, 2.74, 10.79], [1.9, 8.05, 10.82], [4.8, 6.66, 10.94], [2.42, 1.19, 10.91], [2.88, 5.32, 11.24], [0.5, 10.73, 11.16], [4.78, 2.99, 11.93], [2.4, 8.38, 11.96], [1.26, 2.99, 12.06], [3.68, 8.41, 12.09], [4.03, 3.19, 12.96], [1.63, 8.64, 12.96], [2.4, 4.46, 12.99], [4.8, 9.9, 12.99], [0.77, 5.72, 13.02], [3.17, 0.28, 13.02], [3.52, 5.95, 13.87], [1.12, 0.51, 13.87], [4.8, 5.97, 14.02], [2.4, 0.53, 14.02], [1.89, 3.69, 14.83], [4.29, 9.13, 14.83], [2.4, 7.71, 15.0], [4.8, 2.27, 15.0], [0.51, 6.29, 15.16], [2.91, 0.85, 15.16], [2.4, 4.01, 15.97], [4.8, 9.45, 15.97], [3.68, 4.03, 16.12], [1.28, 9.47, 16.12], [1.63, 4.25, 16.97], [4.03, 9.69, 16.97], [4.8, 5.52, 17.01], [2.4, 0.08, 17.01], [3.17, 6.78, 17.04], [0.77, 1.34, 17.04], [1.12, 7.01, 17.89], [3.52, 1.57, 17.89], [2.4, 7.03, 18.04], [4.8, 1.59, 18.04], [4.29, 4.75, 18.85], [1.89, 10.19, 18.85], [4.8, 8.77, 19.01], [2.4, 3.33, 19.01], [2.91, 7.35, 19.18], [0.51, 1.9, 19.18], [4.8, 5.06, 19.99], [2.4, 10.51, 19.99], [1.28, 5.09, 20.14], [3.68, 10.53, 20.14], [4.03, 5.31, 20.99], [1.63, 10.75, 20.99], [2.4, 6.58, 21.02], [4.8, 1.13, 21.02], [0.77, 7.84, 21.05], [3.17, 2.4, 21.05], [3.55, 8.02, 22.0], [1.13, 2.61, 21.94], [0.03, 8.04, 22.08], [2.41, 2.63, 22.05], [1.97, 5.66, 22.75], [4.29, 0.29, 22.87], [2.38, 9.84, 23.06], [4.78, 4.38, 22.99], [0.59, 8.29, 23.23], [2.91, 2.94, 23.21], [2.29, 5.92, 23.95], [4.69, 0.58, 24.06], [3.52, 5.95, 24.33], [1.16, 0.58, 24.29], [1.36, 6.04, 24.82], [3.86, 0.8, 24.99], [0.0, 7.55, 25.01], [2.31, 2.05, 24.92], [3.12, 8.75, 25.07], [0.65, 3.35, 25.37], [1.42, 8.17, 26.41], [3.31, 3.32, 26.06], [2.65, 8.19, 26.11], [4.51, 3.75, 26.13], [2.24, 5.3, 26.8], [3.54, 7.49, 26.82], [4.71, 4.74, 26.97], [4.31, 2.11, 41.09], [1.91, 3.47, 40.99], [1.56, 2.11, 38.71], [3.98, 3.47, 38.78], [3.26, 2.11, 36.37], [0.86, 3.47, 36.37], [0.16, 2.11, 34.04], [2.56, 3.47, 34.04], [1.91, 2.1, 31.75], [4.3, 3.47, 31.58], [4.47, 2.09, 29.3], [2.1, 3.46, 29.48], [4.31, 4.83, 41.09], [1.91, 6.19, 40.99], [1.56, 4.83, 38.71], [3.98, 6.19, 38.78], [3.26, 4.83, 36.37], [0.86, 6.19, 36.37], [0.16, 4.83, 34.04], [2.56, 6.19, 34.04], [1.93, 4.82, 31.76], [4.3, 6.21, 31.54], [4.5, 4.84, 29.23], [2.0, 6.22, 29.54], [4.31, 7.55, 41.09], [1.91, 8.91, 40.99], [1.56, 7.55, 38.71], [3.98, 8.91, 38.78], [3.26, 7.55, 36.37], [0.86, 8.91, 36.37], [0.16, 7.55, 34.04], [2.56, 8.91, 34.04], [1.9, 7.57, 31.78], [4.28, 8.9, 31.55], [4.33, 7.57, 28.93], [1.94, 8.91, 29.51], [4.31, 10.27, 41.09], [1.91, 0.75, 40.99], [1.56, 10.27, 38.71], [3.98, 0.75, 38.78], [3.26, 10.27, 36.37], [0.86, 0.75, 36.37], [0.16, 10.27, 34.04], [2.56, 0.75, 34.04], [1.9, 10.29, 31.75], [4.26, 0.75, 31.59], [4.39, 10.24, 29.31], [2.04, 0.75, 29.46]], "relaxed_positions_A": [[1.51, 3.62, 7.29], [4.6, 6.49, 6.91], [2.39, 5.7, 7.23], [2.29, 2.82, 7.97], [0.13, 7.3, 7.84], [3.52, 2.69, 7.7], [1.38, 7.64, 7.92], [1.74, 2.25, 8.99], [4.09, 7.71, 8.72], [0.09, 3.42, 8.94], [2.43, 8.93, 9.08], [3.45, 4.98, 9.15], [0.89, 10.18, 9.04], [1.3, 5.1, 9.7], [3.6, 10.37, 9.79], [2.53, 5.1, 10.05], [0.08, 10.41, 9.98], [4.25, 2.74, 10.79], [1.9, 8.05, 10.82], [4.8, 6.66, 10.94], [2.42, 1.19, 10.91], [2.88, 5.32, 11.24], [0.5, 10.73, 11.16], [4.78, 2.99, 11.93], [2.4, 8.38, 11.96], [1.26, 2.99, 12.06], [3.68, 8.41, 12.09], [4.03, 3.19, 12.96], [1.63, 8.64, 12.96], [2.4, 4.46, 12.99], [4.8, 9.9, 12.99], [0.77, 5.72, 13.02], [3.17, 0.28, 13.02], [3.52, 5.95, 13.87], [1.12, 0.51, 13.87], [4.8, 5.97, 14.02], [2.4, 0.53, 14.02], [1.89, 3.69, 14.83], [4.29, 9.13, 14.83], [2.4, 7.71, 15.0], [4.8, 2.27, 15.0], [0.51, 6.29, 15.16], [2.91, 0.85, 15.16], [2.4, 4.01, 15.97], [4.8, 9.45, 15.97], [3.68, 4.03, 16.12], [1.28, 9.47, 16.12], [1.63, 4.25, 16.97], [4.03, 9.69, 16.97], [4.8, 5.52, 17.01], [2.4, 0.08, 17.01], [3.17, 6.78, 17.04], [0.77, 1.34, 17.04], [1.12, 7.01, 17.89], [3.52, 1.57, 17.89], [2.4, 7.03, 18.04], [4.8, 1.59, 18.04], [4.29, 4.75, 18.85], [1.89, 10.19, 18.85], [4.8, 8.77, 19.01], [2.4, 3.33, 19.01], [2.91, 7.35, 19.18], [0.51, 1.9, 19.18], [4.8, 5.06, 19.99], [2.4, 10.51, 19.99], [1.28, 5.09, 20.14], [3.68, 10.53, 20.14], [4.03, 5.31, 20.99], [1.63, 10.75, 20.99], [2.4, 6.58, 21.02], [4.8, 1.13, 21.02], [0.77, 7.84, 21.05], [3.17, 2.4, 21.05], [3.55, 8.05, 21.98], [1.12, 2.62, 21.91], [0.03, 8.05, 22.08], [2.39, 2.64, 22.05], [1.95, 5.66, 22.74], [4.27, 0.29, 22.84], [2.37, 9.85, 23.11], [4.79, 4.36, 23.04], [0.58, 8.3, 23.22], [2.89, 2.94, 23.2], [2.31, 5.93, 23.93], [4.66, 0.6, 24.04], [3.54, 5.98, 24.27], [1.14, 0.61, 24.27], [1.39, 6.06, 24.82], [3.82, 0.82, 24.96], [0.01, 7.57, 25.05], [2.26, 2.06, 24.99], [3.16, 8.78, 25.05], [0.62, 3.39, 25.3], [1.44, 8.2, 26.36], [3.28, 3.42, 25.98], [2.66, 8.21, 26.1], [4.49, 3.8, 26.08], [2.23, 5.36, 26.86], [3.55, 7.5, 26.8], [4.72, 4.74, 26.96], [4.37, 2.11, 41.09], [1.97, 3.47, 40.99], [1.63, 2.11, 38.71], [4.04, 3.47, 38.78], [3.33, 2.11, 36.37], [0.93, 3.47, 36.37], [0.23, 2.11, 34.03], [2.63, 3.47, 34.03], [1.9, 2.1, 31.79], [4.3, 3.47, 31.57], [4.44, 2.09, 29.28], [2.08, 3.46, 29.53], [4.37, 4.83, 41.09], [1.97, 6.19, 40.99], [1.63, 4.83, 38.71], [4.04, 6.19, 38.78], [3.33, 4.83, 36.37], [0.93, 6.19, 36.37], [0.23, 4.83, 34.03], [2.63, 6.19, 34.03], [1.91, 4.83, 31.81], [4.3, 6.21, 31.53], [4.47, 4.83, 29.24], [1.99, 6.2, 29.57], [4.37, 7.55, 41.09], [1.97, 8.91, 40.99], [1.63, 7.55, 38.71], [4.04, 8.91, 38.78], [3.33, 7.55, 36.37], [0.93, 8.91, 36.37], [0.23, 7.55, 34.03], [2.63, 8.91, 34.03], [1.89, 7.57, 31.82], [4.28, 8.9, 31.51], [4.3, 7.56, 29.03], [1.93, 8.92, 29.53], [4.37, 10.27, 41.09], [1.97, 0.75, 40.99], [1.63, 10.27, 38.71], [4.04, 0.75, 38.78], [3.33, 10.27, 36.37], [0.93, 0.75, 36.37], [0.23, 10.27, 34.03], [2.63, 0.75, 34.03], [1.89, 10.27, 31.78], [4.28, 0.75, 31.56], [4.36, 10.25, 29.25], [2.03, 0.75, 29.48]], "largest_force_eV_per_A": 0.076}, "notes_on_the_results": {"warnings": ["CaMgC₂O₆'s bare levels, and so the dipole, are those of its partly filled plane, and may be far from a real surface's. So may the line-up, where the crystals hardly bond.", "The joined cell has rearranged, moving an atom of O in CaMgC₂O₆ by 2.1 Å, and another search could end elsewhere.", "Alone, the slab of CaMgC₂O₆ has rearranged, moving an atom of O by 2.1 Å, much as in the joined cell. Its bare levels are that slab's, and the work is measured against it."]}, "run_times": ["structure search with the learned potential PET-MAD and D3 (148 atoms): 873 s on 16 vCPUs (AMD EPYC).", "r²SCAN+rVV10 potentials and edges of a bulk crystal in our DFT code (10 atoms): 6 s on 16 vCPUs (AMD EPYC).", "HSE06 band edges of a bulk crystal in our DFT code (10 atoms): 7 s on 16 vCPUs (Intel Xeon).", "r²SCAN+rVV10 relaxation of a slab in our DFT code, 3 runs (48 to 148 atoms): 93 to 707 s each on 16 vCPUs (AMD EPYC).", "r²SCAN+rVV10 single point of a slab in our DFT code (148 atoms): 255 s on 60 vCPUs (Intel Xeon).", "r²SCAN+rVV10 single point of a slab in our DFT code, 2 runs (48 to 100 atoms): 73 to 108 s each on 16 vCPUs (AMD EPYC)."]}